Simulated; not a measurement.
{"material": "C2/m Ni₃Sn₄(20-1) on Pnma BaCl₂(001)", "family": "metals on semiconductors and insulators", "design": {"substrate": "BaCl2", "film": "Ni3Sn4", "fit": 1}, "method": "One abrupt interface between two stoichiometric slabs in vacuum, at 0 K, with the film strained to the substrate. Each crystal was relaxed beforehand in r²SCAN+rVV10 in VASP. The learned potential PET-MAD ranked its faces and endings, and with D3 chose the arrangement, and but for a ferromagnet set the film's thinning and inner displacements and each slab's far face, which DFT holds as they are. r²SCAN+rVV10 in our DFT code (PAW, 480 eV, dipole correction) relaxed up to 6 Å on each side of the interface, and the same atoms of each slab alone, for up to three pairs of endings. The values are those of the pair with the highest work of separation less what its two cuts cost in the potential. Band edges are those of the unstrained bulk crystals in HSE06, plus any spin–orbit shift from r²SCAN in VASP, lined up by the atoms' potentials in each slab's middle, and followed to the interface along any field there.", "check_against_measurements": {"summary": "The barriers were compared with published measurements on 249 pairs, whatever face was measured and with a pair's two barriers related by its measured gap, and were 0.45 eV off for electrons and 0.53 for holes (root mean square), with the largest misses on wide gaps. Their differences between two substrates under one metal beat predicting none, though for electrons only narrowly without the gaps of over 5 eV, but those between two metals on one substrate didn't: they were 0.44 eV off against 0.38, though 70% of those measured at 0.2 eV or more had the right sign. The works were compared with those of 62 pairs, mostly from liquid drops on ceramics or glass and then raised by 28% (the median by which the solid metals' calculated surface energies exceed their liquids' measured surface tensions), and were 0.76 J/m² too high on average, most of all on nitrides, SiC and diamond, and their differences were worse than predicting none (1.04 against 0.54 J/m²). The dipole is unchecked. Where two metals' barriers were calculated to differ by 0.65 eV or more, the measured difference was typically a third of that, so a ranking of metals is the calculation's, and may not hold in real contacts. The 25 electron barriers that were calculated at 0.6 eV or less, with 1.5 eV or more for holes, were 0.5 eV too low on average. About a fifth of the library was added after this comparison: most of its magnets, ordered alloys and semimetals, every crystal of over 24 atoms, and those with Pr, Nd or a noble gas. Eleven electron barriers with those metals, seven of them Cr's, were then 0.77 eV off, or 0.43 without Cr on BN, which was 2.2 eV too low. Three more were stopped unfinished.", "properties": {"electron barrier": {"bar": "missed, with an error in a change of substrate of 0.63 eV, against a bar of 0.40 and 1.31 for predicting no change", "least_change_taken_as_resolved": "0.65 eV"}, "hole barrier": {"bar": "missed, with an error in a change of substrate of 0.80 eV, against a bar of 0.40 and 1.71 for predicting no change", "least_change_taken_as_resolved": "0.8 eV"}}, "failed": {"a barrier's change between two metals on one substrate": "an error of 0.44 eV, against a bar of 0.40 and 0.38 for predicting no change", "work of separation": "an error in a change of 1.04 J/m², against a bar of 0.45 and 0.54 for predicting no change"}}, "known_limit": "Against measurements of liquid metals on crystals with a gap, this method's works of separation did worse than predicting no change. They are those of ideal, clean faces, and can be many times the measured ones, above all on diamond, SiC and nitrides. Where a line on other endings gives only their values, their warnings weren't printed. Such an ending may have a field, charge in its bands, next to no gap or rearranged atoms, as about half of those in a test of junctions did.", "warnings": ["Nothing tests whether the two crystals would react, or whether this interface could be grown. Other faces, endings or oxygen contents can give very different values."], "caution": "Some of these results are doubtful; see the notes after them.", "substrate": {"formula": "BaCl2", "space_group": "Pnma", "lattice_lengths_A": [7.823, 4.708, 9.422], "face": "(001)", "cells_in_the_ending": 1, "outer_planes_before_relaxing": "Cl, Ba at 0.5 Å, Cl at 1.0 Å, Cl at 2.3 Å", "hse06_gap_eV": 6.25, "spin_orbit_coupling_included": true, "bare_ionisation_energy_eV": 7.25, "bare_electron_affinity_eV": 1.0}, "film": {"formula": "Ni3Sn4", "space_group": "C2/m", "lattice_lengths_A": [12.135, 4.041, 5.201], "face": "(20-1)", "cells_in_the_ending": 1, "outer_planes_before_relaxing": "Sn, Ni at 0.3 Å, Ni at 0.7 Å, Ni at 1.2 Å", "bare_work_function_eV": 4.45}, "fit": "4 cells of Ni₃Sn₄(20-1) on 3 of BaCl₂(001), with [132] along [1-10], in 110.5 Å² and 156 atoms; the film is strained by +1.1% and −1.7% in the plane and +0.4% along its normal", "values": {"electron_barrier_eV": 2.63, "hole_barrier_eV": 3.62, "work_of_separation_J_per_m2": 0.45, "shortest_distance_across_A": 2.41, "interface_dipole_eV": 0.82}, "standard_errors": {}, "definitions": {"electron_barrier_eV": "The substrate's conduction edge less the Fermi level.", "hole_barrier_eV": "The Fermi level less the substrate's valence edge.", "work_of_separation_J_per_m2": "The energy to part the interface into two relaxed slabs, with the film still strained.", "shortest_distance_across_A": "The shortest distance between an atom of the substrate and one of the film.", "interface_dipole_eV": "How far joining raises the film's levels against the substrate's, from where a common vacuum level puts them."}, "search": ["the learned potential PET-MAD, with D3's dispersion, relaxed 48 placings of 3 pairs of endings, and has a work of separation of 0.47 J/m² for this one", "BaCl₂ ends, before relaxing and in one cell of its face, in Cl, Ba at 0.5 Å, Cl at 1.0 Å, Cl at 2.3 Å", "Ni₃Sn₄ ends, before relaxing and in one cell of its face, in Sn, Ni at 0.3 Å, Ni at 0.7 Å, Ni at 1.2 Å"], "other_endings": ["in the same DFT with Ni₃Sn₄ ending in Sn₂, Sn at 1.6 Å, Ni at 1.9 Å, Ni at 2.4 Å, which ranks 0.11 J/m² behind: electron barrier 3.29 eV, hole barrier 2.96 eV, dipole +0.43 eV and work of separation 0.32 J/m²", "in the same DFT with Ni₃Sn₄ ending in Sn, Sn at 1.3 Å, Ni at 1.7 Å, Ni at 2.1 Å, which ranks 0.17 J/m² behind: electron barrier 3.07 eV, hole barrier 3.18 eV, dipole +0.30 eV and work of separation 0.29 J/m²"], "bonding": "shortest distance across 2.41 Å (Ni–Cl, the film's atom first); contacts within 1.17 times their covalent radii and 0.7 Å of both atoms' shortest: Ni–Cl 0.9 per nm² at 2.41 Å, Sn–Cl 0.9 per nm² at 2.71 Å, Ni–Ba 3.6 per nm² at 3.47–3.92 Å, Sn–Ba 3.6 per nm² at 3.56–4.10 Å", "structure": {"cell_A": [[4.708, 7.823, 0.0], [-9.415, 7.823, 0.0], [0.0, 0.0, 44.8]], "symbols": "Cl Ba Cl Cl Ba Cl Cl Ba Cl Cl Ba Cl Cl Ba Cl Cl Ba Cl Cl Ba Cl Cl Ba Cl Cl Ba Cl Cl Ba Cl Cl Ba Cl Cl Ba Cl Cl Ba Cl Cl Ba Cl Cl Ba Cl Cl Ba Cl Cl Ba Cl Cl Ba Cl Cl Ba Cl Cl Ba Cl Cl Ba Cl Cl Ba Cl Cl Ba Cl Cl Ba Cl Sn Sn Sn Ni Ni Ni Sn Sn Sn Sn Ni Ni Ni Sn Sn Sn Sn Ni Ni Ni Sn Sn Sn Sn Ni Ni Ni Sn Sn Sn Sn Ni Ni Ni Sn Sn Sn Sn Ni Ni Ni Sn Sn Sn Sn Ni Ni Ni Sn Sn Sn Sn Ni Ni Ni Sn Sn Sn Sn Ni Ni Ni Sn Sn Sn Sn Ni Ni Ni Sn Sn Sn Sn Ni Ni Ni Sn Sn Sn Sn Ni Ni Ni Sn", "substrate_atoms": 72, "positions_from_the_learned_potential_A": [[-1.18, 7.71, 6.69], [-3.54, 13.74, 7.37], [-3.54, 10.65, 7.43], [-5.89, 4.97, 9.0], [-1.19, 9.74, 9.28], [-8.24, 7.59, 9.94], [-3.53, 11.5, 11.38], [-5.88, 5.86, 11.89], [-1.18, 8.95, 12.36], [-3.53, 14.52, 13.66], [-3.53, 9.79, 14.13], [-1.18, 11.97, 14.63], [-1.18, 8.05, 16.11], [-3.53, 13.7, 16.6], [-3.53, 10.61, 17.07], [-5.88, 5.04, 18.37], [-1.18, 9.77, 18.84], [-8.24, 7.57, 19.37], [-3.54, 11.47, 20.8], [-5.88, 5.88, 21.34], [-1.21, 8.87, 21.76], [-3.55, 14.43, 23.27], [-3.5, 9.81, 23.54], [-1.12, 11.77, 23.8], [-5.89, 7.71, 6.69], [1.17, 5.92, 7.37], [1.17, 2.83, 7.43], [-5.89, 12.79, 9.0], [-5.9, 9.74, 9.28], [1.17, 7.59, 9.94], [1.18, 3.67, 11.38], [-5.88, 13.68, 11.89], [-5.88, 8.95, 12.36], [1.18, 6.7, 13.66], [1.18, 1.96, 14.13], [-5.88, 11.97, 14.63], [-5.88, 8.05, 16.11], [1.18, 5.88, 16.6], [1.18, 2.79, 17.07], [-5.88, 12.86, 18.37], [-5.88, 9.77, 18.84], [1.19, 7.58, 19.4], [1.11, 3.67, 20.85], [3.52, 5.88, 21.28], [-5.9, 8.89, 21.81], [1.2, 6.69, 23.25], [-8.28, 9.69, 23.57], [-5.95, 11.73, 23.67], [3.53, 7.71, 6.69], [-3.54, 5.92, 7.37], [1.17, 10.65, 7.43], [-1.18, 4.97, 9.0], [-1.19, 1.92, 9.28], [-3.54, 7.59, 9.94], [-3.53, 3.67, 11.38], [-1.18, 5.86, 11.89], [-1.18, 1.12, 12.36], [-3.53, 6.7, 13.66], [1.18, 9.79, 14.13], [-1.18, 4.14, 14.63], [3.53, 8.05, 16.11], [-3.53, 5.88, 16.6], [1.18, 10.61, 17.07], [-1.18, 5.04, 18.37], [-1.18, 1.95, 18.84], [-3.54, 7.57, 19.36], [-3.49, 3.66, 20.75], [-1.2, 5.83, 21.4], [-1.14, 1.08, 21.78], [-3.54, 6.71, 23.25], [1.18, 9.77, 23.34], [-1.23, 3.96, 24.23], [2.46, 7.71, 38.11], [-0.58, 2.52, 37.87], [-7.43, 8.99, 36.54], [4.18, 8.23, 36.12], [1.59, 7.45, 35.75], [0.25, 2.78, 35.26], [-2.3, 2.01, 35.12], [0.34, 0.67, 33.67], [0.77, 7.2, 33.38], [2.23, 9.78, 32.09], [-7.38, 9.0, 31.76], [4.19, 8.24, 31.33], [1.64, 7.46, 30.93], [0.25, 2.78, 30.53], [0.53, 9.24, 29.27], [3.4, 7.92, 29.02], [0.08, 2.73, 27.46], [2.19, 9.75, 27.42], [0.9, 5.09, 26.94], [4.11, 8.32, 26.65], [1.75, 7.44, 26.23], [-3.42, 3.8, 38.11], [-1.76, 6.44, 37.87], [0.81, 5.08, 36.54], [-1.7, 4.32, 36.12], [0.41, 11.36, 35.75], [-0.92, 6.69, 35.26], [-3.48, 5.92, 35.12], [-0.84, 4.58, 33.67], [-0.4, 11.11, 33.38], [-3.65, 5.87, 32.09], [0.86, 5.09, 31.76], [-1.7, 4.33, 31.33], [-4.26, 3.56, 30.91], [-0.93, 6.69, 30.49], [-5.44, 5.36, 29.25], [-2.52, 4.09, 29.0], [-1.12, 6.6, 27.3], [-3.71, 5.86, 27.44], [-0.27, 9.0, 26.86], [-1.73, 4.26, 26.53], [-4.22, 3.61, 26.41], [-4.6, 7.71, 38.11], [-2.93, 10.35, 37.87], [-0.37, 8.99, 36.54], [-2.88, 8.23, 36.12], [-5.48, 7.45, 35.75], [-2.1, 10.6, 35.26], [-4.66, 9.83, 35.12], [-2.01, 8.49, 33.67], [-6.29, 7.2, 33.38], [-4.83, 9.78, 32.09], [-0.32, 9.0, 31.76], [-2.88, 8.24, 31.33], [-5.46, 7.46, 30.93], [-2.1, 10.59, 30.51], [-6.61, 9.21, 29.21], [-3.76, 7.96, 29.05], [-2.27, 10.51, 27.42], [-4.85, 9.77, 27.4], [-1.54, 12.97, 26.86], [-2.88, 8.22, 26.74], [-5.28, 7.49, 26.21], [-5.78, 11.62, 38.11], [-4.11, 14.26, 37.87], [-1.55, 12.9, 36.54], [-4.06, 12.14, 36.12], [-6.65, 11.36, 35.75], [-7.99, 6.69, 35.26], [-5.84, 13.74, 35.12], [-3.19, 12.41, 33.67], [1.95, 3.29, 33.38], [3.41, 5.87, 32.09], [-1.49, 12.91, 31.76], [-4.05, 12.15, 31.33], [-6.62, 11.35, 30.92], [-7.98, 6.7, 30.6], [1.69, 5.37, 29.29], [-4.92, 11.92, 29.07], [-3.58, 14.48, 26.46], [3.41, 5.88, 27.4], [-7.35, 9.02, 26.74], [-4.02, 12.12, 26.81], [-6.46, 11.45, 26.3]], "relaxed_positions_A": [[-1.18, 7.71, 6.69], [-3.54, 13.74, 7.37], [-3.54, 10.65, 7.43], [-5.89, 4.97, 9.0], [-1.19, 9.74, 9.28], [-8.24, 7.59, 9.94], [-3.53, 11.5, 11.38], [-5.88, 5.86, 11.89], [-1.18, 8.95, 12.36], [-3.53, 14.52, 13.66], [-3.53, 9.79, 14.13], [-1.18, 11.97, 14.63], [-1.18, 8.05, 16.11], [-3.53, 13.7, 16.6], [-3.53, 10.61, 17.07], [-5.88, 5.04, 18.37], [-1.18, 9.77, 18.84], [-8.25, 7.58, 19.36], [-3.55, 11.47, 20.78], [-5.88, 5.87, 21.33], [-1.21, 8.84, 21.75], [-3.57, 14.43, 23.26], [-3.5, 9.78, 23.53], [-1.13, 11.74, 23.72], [-5.89, 7.71, 6.69], [1.17, 5.92, 7.37], [1.17, 2.83, 7.43], [-5.89, 12.79, 9.0], [-5.9, 9.74, 9.28], [1.17, 7.59, 9.94], [1.18, 3.67, 11.38], [-5.88, 13.68, 11.89], [-5.88, 8.95, 12.36], [1.18, 6.7, 13.66], [1.18, 1.96, 14.13], [-5.88, 11.97, 14.63], [-5.88, 8.05, 16.11], [1.18, 5.88, 16.6], [1.18, 2.79, 17.07], [-5.88, 12.86, 18.37], [-5.88, 9.77, 18.84], [1.2, 7.58, 19.37], [1.12, 3.66, 20.82], [3.52, 5.87, 21.29], [-5.9, 8.88, 21.81], [1.2, 6.67, 23.26], [-8.3, 9.69, 23.52], [-5.95, 11.71, 23.67], [3.53, 7.71, 6.69], [-3.54, 5.92, 7.37], [1.17, 10.65, 7.43], [-1.18, 4.97, 9.0], [-1.19, 1.92, 9.28], [-3.54, 7.59, 9.94], [-3.53, 3.67, 11.38], [-1.18, 5.86, 11.89], [-1.18, 1.12, 12.36], [-3.53, 6.7, 13.66], [1.18, 9.79, 14.13], [-1.18, 4.14, 14.63], [3.53, 8.05, 16.11], [-3.53, 5.88, 16.6], [1.18, 10.61, 17.07], [-1.18, 5.04, 18.37], [-1.18, 1.95, 18.84], [-3.55, 7.59, 19.33], [-3.5, 3.65, 20.72], [-1.2, 5.81, 21.41], [-1.15, 1.07, 21.76], [-3.55, 6.67, 23.23], [1.18, 9.77, 23.33], [-1.23, 3.94, 24.14], [2.46, 7.71, 38.13], [-0.58, 2.53, 37.89], [-7.43, 9.0, 36.56], [4.18, 8.24, 36.14], [1.59, 7.46, 35.77], [0.26, 2.79, 35.28], [-2.3, 2.01, 35.14], [0.34, 0.68, 33.69], [0.78, 7.2, 33.41], [2.23, 9.79, 32.11], [-7.37, 9.01, 31.78], [4.19, 8.24, 31.36], [1.66, 7.47, 30.98], [0.26, 2.79, 30.52], [0.54, 9.24, 29.29], [3.4, 7.95, 29.03], [0.07, 2.75, 27.44], [2.16, 9.75, 27.43], [0.92, 5.11, 26.97], [4.12, 8.33, 26.67], [1.76, 7.46, 26.25], [-3.42, 3.8, 38.13], [-1.75, 6.44, 37.89], [0.81, 5.09, 36.56], [-1.7, 4.33, 36.14], [0.41, 11.37, 35.77], [-0.92, 6.7, 35.28], [-3.48, 5.92, 35.14], [-0.83, 4.59, 33.69], [-0.4, 11.12, 33.41], [-3.65, 5.88, 32.11], [0.86, 5.09, 31.78], [-1.7, 4.33, 31.36], [-4.25, 3.56, 30.95], [-0.92, 6.7, 30.46], [-5.41, 5.37, 29.29], [-2.53, 4.1, 29.0], [-1.12, 6.59, 27.17], [-3.72, 5.87, 27.44], [-0.26, 9.01, 26.89], [-1.74, 4.24, 26.48], [-4.24, 3.63, 26.39], [-4.6, 7.71, 38.13], [-2.93, 10.35, 37.89], [-0.37, 9.0, 36.56], [-2.88, 8.24, 36.14], [-5.47, 7.46, 35.77], [-2.1, 10.61, 35.28], [-4.66, 9.84, 35.14], [-2.01, 8.5, 33.69], [-6.28, 7.2, 33.41], [-4.83, 9.79, 32.11], [-0.31, 9.01, 31.78], [-2.87, 8.24, 31.36], [-5.43, 7.47, 30.98], [-2.08, 10.59, 30.5], [-6.6, 9.2, 29.23], [-3.74, 7.98, 29.06], [-2.28, 10.52, 27.38], [-4.88, 9.76, 27.41], [-1.54, 12.98, 26.94], [-2.9, 8.22, 26.73], [-5.31, 7.49, 26.24], [-5.78, 11.63, 38.13], [-4.11, 14.27, 37.89], [-1.54, 12.91, 36.56], [-4.05, 12.15, 36.14], [-6.65, 11.37, 35.77], [-7.98, 6.7, 35.28], [-5.83, 13.75, 35.14], [-3.19, 12.41, 33.69], [1.95, 3.29, 33.41], [3.41, 5.88, 32.11], [-1.49, 12.92, 31.78], [-4.05, 12.16, 31.36], [-6.6, 11.36, 30.96], [-7.98, 6.71, 30.58], [1.72, 5.37, 29.32], [-4.9, 11.91, 29.08], [-3.57, 14.48, 26.43], [3.4, 5.88, 27.41], [-7.35, 9.04, 26.8], [-4.02, 12.13, 26.82], [-6.46, 11.45, 26.32]], "largest_force_eV_per_A": 0.025}, "notes_on_the_results": {"warnings": ["The interface has rearranged, moving an atom of Sn in Ni₃Sn₄ by 1.2 Å. The work includes that, and another search could end elsewhere."]}, "run_times": ["structure search with the learned potential PET-MAD and D3 (156 atoms): 216 s on 16 vCPUs (AMD EPYC).", "r²SCAN+rVV10 potentials and edges of a bulk crystal in our DFT code (12 atoms): 4 s on 16 vCPUs (AMD EPYC).", "HSE06 band edges of a bulk crystal in our DFT code (12 atoms): 7 s on 16 vCPUs (AMD EPYC).", "r²SCAN+rVV10 relaxation of a slab in our DFT code, 7 runs (72 to 156 atoms): 23 to 673 s each on 16 vCPUs (AMD EPYC, Intel Xeon).", "r²SCAN+rVV10 single point of a slab in our DFT code, 3 runs (156 atoms): 233 to 303 s each on 60 vCPUs (AMD EPYC).", "r²SCAN+rVV10 single point of a slab in our DFT code, 4 runs (72 to 84 atoms): 42 to 179 s each on 16 vCPUs (AMD EPYC)."]}